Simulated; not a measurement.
{"material": "Pm-3m TmAu(111) on P-3m1 SrMg₂As₂(0001)", "family": "metals on semiconductors and insulators", "design": {"substrate": "SrMg2As2", "film": "TmAu", "fit": 1}, "method": "One abrupt interface between two stoichiometric slabs in vacuum, at 0 K, with the film strained to the substrate. Indices are on the axes of each space group's standard setting. Each crystal was relaxed beforehand in r²SCAN+rVV10 in VASP. The learned potential PET-MAD ranked its faces and endings, and with D3 chose the arrangement, and but for magnetic metals and some other magnets set the film's thinning and inner displacements and each slab's far face, which DFT holds as they are. r²SCAN+rVV10 in our DFT code (PAW, 480 eV, dipole correction) relaxed up to 6 Å on each side of the interface, and the same atoms of each slab alone, for up to three pairs of endings. The values are those of the pair with the highest work of separation less the cost of its two cuts, which is the potential's less what the bare slabs gain in DFT. Band edges are those of the unstrained bulk crystals in HSE06, plus any spin–orbit shift from r²SCAN in VASP, lined up by the atoms' potentials in each slab's middle, and followed to the interface along any field there.", "check_against_measurements": {"summary": "The barriers were compared with published measurements on 249 pairs, whatever face was measured and with a pair's two barriers related by its measured gap, and were 0.45 eV off for electrons and 0.53 for holes (root mean square), with the largest misses on wide gaps. Their differences between two substrates under one metal beat predicting none, though for electrons only narrowly without the gaps of over 5 eV, but those between two metals on one substrate didn't: they were 0.44 eV off against 0.38, though 70% of those measured at 0.2 eV or more had the right sign. The works were compared with those of 62 pairs, mostly from liquid drops on ceramics or glass and then raised by 28% (the median by which the solid metals' calculated surface energies exceed their liquids' measured surface tensions), and were 0.76 J/m² too high on average, most of all on nitrides, SiC and diamond, and their differences were worse than predicting none (1.04 against 0.54 J/m²). The dipole is unchecked. Where two metals' barriers were calculated to differ by 0.65 eV or more, the measured difference was typically a third of that, so a ranking of metals is the calculation's, and may not hold in real contacts. The 25 electron barriers that were calculated at 0.6 eV or less, with 1.5 eV or more for holes, were 0.5 eV too low on average. About a fifth of the library was added after this comparison: most of its magnets, ordered alloys and semimetals, every crystal of over 24 atoms, and those with Pr, Nd or a noble gas. Eleven electron barriers with those metals, seven of them Cr's, were then 0.77 eV off, or 0.43 without Cr on BN, which was 2.2 eV too low. Three more were stopped unfinished.", "properties": {"electron barrier": {"bar": "missed, with an error in a change of substrate of 0.63 eV, against a bar of 0.40 and 1.31 for predicting no change", "least_change_taken_as_resolved": "0.65 eV"}, "hole barrier": {"bar": "missed, with an error in a change of substrate of 0.80 eV, against a bar of 0.40 and 1.71 for predicting no change", "least_change_taken_as_resolved": "0.8 eV"}}, "failed": {"a barrier's change between two metals on one substrate": "an error of 0.44 eV, against a bar of 0.40 and 0.38 for predicting no change", "work of separation": "an error in a change of 1.04 J/m², against a bar of 0.45 and 0.54 for predicting no change"}}, "known_limit": "Against measurements of liquid metals on crystals with a gap, this method's works of separation did worse than predicting no change. They are those of ideal, clean faces, and can be many times the measured ones, above all on diamond, SiC and nitrides. Where our DFT code holds a lanthanide's 4f shell in the core, it uses pslibrary's PAW files with an added f projector. That projector was set by agreement with VASP, so a repeat in VASP isn't wholly independent.", "warnings": ["The 4f electrons of Tm are held in the core, as for a trivalent atom, by pslibrary's PAW files with an added f projector that was set by agreement with VASP.", "Nothing tests how far the two crystals would react in time, or whether this interface could be grown. Other faces, endings or oxygen contents can give very different values."], "caution": "Some of these results are doubtful; see the notes after them.", "substrate": {"formula": "SrMg2As2", "space_group": "P-3m1", "lattice_lengths_A": [4.402, 4.402, 7.389], "face": "(0001)", "cells_in_the_ending": 1, "outer_planes_before_relaxing": "Mg, As at 0.8 Å, Sr at 2.7 Å", "on_the_relaxed_bare_face": "each element's outermost atom lies at a depth of 0.0 Å for Mg, 0.6 Å for As and 2.6 Å for Sr", "hse06_gap_eV": 1.86, "r2scan_rvv10_gap_without_spin_orbit_coupling_eV": 1.7, "spin_orbit_coupling_included": true, "bare_ionisation_energy_eV": 4.18, "bare_electron_affinity_eV": 2.32}, "film": {"formula": "TmAu", "space_group": "Pm-3m", "lattice_lengths_A": [3.51, 3.51, 3.51], "face": "(111)", "cells_in_the_ending": 1, "outer_planes_before_relaxing": "Tm, Au at 1.0 Å, Tm at 2.0 Å", "on_the_relaxed_bare_face": "each element's outermost atom lies at a depth of 0.0 Å for Tm and 0.8 Å for Au", "note": "The lattice lengths are the unstrained crystal's, and the bare levels the strained film's.", "bare_work_function_eV": 2.78}, "fit": "3 cells of TmAu(111) on 4 of SrMg₂As₂(0001), with [11-2] along [11-20], in 67.1 Å² and 96 atoms; the film is strained by +2.4% and +2.4% in the plane and −1.9% along its normal", "values": {"electron_barrier_eV": 0.59, "hole_barrier_eV": 1.27, "work_of_separation_J_per_m2": 1.41, "shortest_distance_across_A": 2.64, "interface_dipole_eV": -0.13}, "standard_errors": {"work_of_separation_J_per_m2": 0.08, "electron_barrier_eV": 0.01, "hole_barrier_eV": 0.01, "interface_dipole_eV": 0.45, "shortest_distance_across_A": 0.01}, "definitions": {"electron_barrier_eV": "The substrate's conduction edge less the Fermi level.", "hole_barrier_eV": "The Fermi level less the substrate's valence edge.", "work_of_separation_J_per_m2": "The energy to part the interface into two relaxed slabs, with the film still strained.", "shortest_distance_across_A": "The shortest distance between an atom of the substrate and one of the film.", "interface_dipole_eV": "How far joining raises the film's levels against the substrate's, from where a common vacuum level puts them.", "standard_errors": "Rough allowances for tied endings, a field in a slab, charge in r²SCAN's bands or a semimetal's gap on the k-mesh. They aren't statistical, and leave out the method's own error."}, "search": ["the learned potential PET-MAD, with D3's dispersion, relaxed 32 placings of 2 pairs of endings, and has a work of separation of 1.39 J/m² for this one", "SrMg₂As₂ ends, before relaxing and in one cell of its face, in Mg, As at 0.8 Å, Sr at 2.7 Å", "TmAu ends, before relaxing and in one cell of its face, in Tm, Au at 1.0 Å, Tm at 2.0 Å", "the potential has no spin, and was given Y in place of Tm"], "other_endings": ["in the same DFT with TmAu ending in Au, Tm at 1.0 Å, Au at 2.0 Å, which ranks 0.16 J/m² behind: electron barrier 0.58 eV, hole barrier 1.28 eV, dipole +0.77 eV and work of separation 1.25 J/m², with a bare work function of 3.67 eV for TmAu and Au–Mg nearest across (its joined cell's furthest atom, of Mg, moved 2.53 Å; less sure, for a rearranged joined cell)", "another pair of endings ties with the first, in this ranking or in the potential's alone, so its values could have come first"], "bonding": "shortest distance across 2.64 Å (Au–Mg, the film's atom first); contacts within 1.17 times their covalent radii and 0.7 Å of both atoms' shortest: Au–Mg 4.5 per nm² at 2.64–2.85 Å, Tm–As 6.0 per nm² at 2.81–3.38 Å, Tm–Mg 11.9 per nm² at 3.07–3.32 Å", "structure": {"cell_A": [[8.804, 0.0, 0.0], [-4.402, 7.624, 0.0], [0.0, 0.0, 46.08]], "symbols": "Mg As Sr As Mg Mg As Sr As Mg Mg As Sr As Mg Mg As Sr As Mg Mg As Sr As Mg Mg As Sr As Mg Mg As Sr As Mg Mg As Sr As Mg Mg As Sr As Mg Mg As Sr As Mg Mg As Sr As Mg Mg As Sr As Mg Au Tm Au Tm Au Tm Au Tm Au Tm Au Tm Au Tm Au Tm Au Tm Au Tm Au Tm Au Tm Au Tm Au Tm Au Tm Au Tm Au Tm Au Tm", "substrate_atoms": 60, "positions_from_the_learned_potential_A": [[2.2, 1.27, 6.61], [-0.0, 2.54, 7.2], [0.0, 0.0, 9.21], [2.2, 1.27, 11.13], [-0.0, 2.54, 11.94], [2.2, 1.27, 13.83], [-0.0, 2.54, 14.64], [0.0, 0.0, 16.58], [2.2, 1.27, 18.52], [-0.0, 2.54, 19.32], [2.2, 1.27, 21.22], [0.0, 2.55, 22.05], [8.76, 0.04, 23.96], [2.22, 1.21, 25.75], [0.19, 2.34, 26.93], [-0.0, 5.09, 6.61], [-2.2, 6.36, 7.2], [-2.2, 3.82, 9.21], [-0.0, 5.08, 11.13], [-2.2, 6.35, 11.94], [-0.0, 5.08, 13.83], [-2.2, 6.35, 14.64], [-2.2, 3.81, 16.58], [-0.0, 5.08, 18.52], [-2.2, 6.35, 19.32], [-0.0, 5.08, 21.22], [-2.2, 6.35, 22.06], [6.57, 3.77, 23.88], [-0.04, 4.85, 25.9], [-2.03, 6.4, 26.48], [6.6, 1.27, 6.61], [4.4, 2.54, 7.2], [4.4, 0.0, 9.21], [6.6, 1.27, 11.13], [4.4, 2.54, 11.94], [6.6, 1.27, 13.83], [4.4, 2.54, 14.64], [4.4, -0.0, 16.58], [6.6, 1.27, 18.52], [4.4, 2.54, 19.32], [6.6, 1.27, 21.22], [4.4, 2.54, 22.04], [4.44, 0.03, 23.9], [6.53, 1.31, 26.17], [5.99, 3.67, 27.32], [4.4, 5.09, 6.61], [2.2, 6.36, 7.2], [2.2, 3.82, 9.21], [4.4, 5.08, 11.13], [2.2, 6.35, 11.94], [4.4, 5.08, 13.83], [2.2, 6.35, 14.64], [2.2, 3.81, 16.58], [4.4, 5.08, 18.52], [2.2, 6.35, 19.32], [4.4, 5.08, 21.22], [2.2, 6.35, 22.06], [2.26, 3.79, 24.0], [4.35, 5.27, 25.99], [1.94, 6.37, 26.81], [7.21, 2.06, 39.47], [5.74, 4.6, 38.83], [-0.13, 4.6, 37.61], [7.21, 2.06, 36.66], [5.75, 4.6, 35.85], [-0.12, 4.6, 34.61], [7.25, 2.08, 33.49], [5.72, 4.57, 32.67], [-0.13, 4.49, 31.67], [7.18, 2.1, 30.34], [5.83, 4.73, 29.76], [-0.12, 4.91, 28.8], [2.8, 4.6, 39.47], [1.34, 7.14, 38.83], [4.27, 7.14, 37.61], [2.81, 4.6, 36.66], [1.35, 7.15, 35.85], [4.28, 7.14, 34.61], [2.79, 4.63, 33.56], [1.36, 7.17, 32.56], [4.17, 7.21, 31.44], [2.91, 4.51, 30.49], [1.56, 7.1, 29.57], [4.49, 7.05, 28.46], [-1.6, 7.14, 39.47], [1.34, 2.06, 38.83], [4.27, 2.06, 37.61], [-1.59, 7.14, 36.66], [1.35, 2.06, 35.85], [4.28, 2.06, 34.61], [-1.57, 7.14, 33.7], [1.36, 2.06, 32.61], [4.33, 2.01, 31.19], [-1.65, 7.18, 30.75], [1.27, 2.11, 29.58], [3.84, 1.42, 28.07]], "relaxed_positions_A": [[2.2, 1.27, 6.61], [-0.0, 2.54, 7.2], [0.0, 0.0, 9.21], [2.2, 1.27, 11.13], [0.0, 2.54, 11.94], [2.2, 1.27, 13.83], [0.0, 2.54, 14.64], [0.0, 0.0, 16.58], [2.2, 1.27, 18.52], [0.0, 2.54, 19.32], [2.2, 1.27, 21.22], [0.0, 2.55, 22.04], [8.78, 0.05, 24.0], [2.27, 1.23, 25.8], [0.18, 2.37, 26.91], [-0.0, 5.09, 6.61], [-2.2, 6.36, 7.2], [-2.2, 3.82, 9.21], [0.0, 5.08, 11.13], [-2.2, 6.35, 11.94], [0.0, 5.08, 13.83], [-2.2, 6.35, 14.64], [-2.2, 3.81, 16.58], [0.0, 5.08, 18.52], [-2.2, 6.35, 19.32], [0.0, 5.08, 21.22], [-2.2, 6.36, 22.04], [6.57, 3.79, 23.92], [-0.04, 4.9, 25.91], [-2.06, 6.4, 26.55], [6.6, 1.27, 6.61], [4.4, 2.54, 7.2], [4.4, 0.0, 9.21], [6.6, 1.27, 11.13], [4.4, 2.54, 11.94], [6.6, 1.27, 13.83], [4.4, 2.54, 14.64], [4.4, 0.0, 16.58], [6.6, 1.27, 18.52], [4.4, 2.54, 19.32], [6.6, 1.27, 21.22], [4.4, 2.54, 22.03], [4.44, 0.03, 23.95], [6.53, 1.29, 26.21], [5.85, 3.6, 27.36], [4.4, 5.09, 6.61], [2.2, 6.36, 7.2], [2.2, 3.82, 9.21], [4.4, 5.08, 11.13], [2.2, 6.35, 11.94], [4.4, 5.08, 13.83], [2.2, 6.35, 14.64], [2.2, 3.81, 16.58], [4.4, 5.08, 18.52], [2.2, 6.35, 19.32], [4.4, 5.08, 21.22], [2.2, 6.35, 22.04], [2.27, 3.8, 24.03], [4.37, 5.3, 26.02], [1.98, 6.33, 26.84], [7.18, 2.03, 39.25], [5.72, 4.57, 38.62], [-0.15, 4.57, 37.39], [7.19, 2.03, 36.44], [5.73, 4.57, 35.63], [-0.14, 4.57, 34.39], [7.24, 2.06, 33.41], [5.69, 4.55, 32.62], [-0.09, 4.46, 31.56], [7.14, 2.11, 30.36], [5.83, 4.72, 29.75], [-0.16, 4.92, 28.79], [2.78, 4.57, 39.25], [1.32, 7.11, 38.62], [4.25, 7.11, 37.39], [2.79, 4.57, 36.44], [1.33, 7.11, 35.63], [4.26, 7.11, 34.39], [2.73, 4.66, 33.41], [1.32, 7.17, 32.47], [4.1, 7.25, 31.38], [2.92, 4.5, 30.46], [1.64, 7.01, 29.53], [4.49, 7.13, 28.51], [-1.62, 7.11, 39.25], [1.32, 2.03, 38.62], [4.25, 2.03, 37.39], [-1.61, 7.11, 36.44], [1.33, 2.03, 35.63], [4.26, 2.03, 34.39], [-1.54, 7.08, 33.59], [1.35, 2.04, 32.53], [4.27, 1.93, 31.14], [-1.71, 7.12, 30.75], [1.18, 2.14, 29.57], [3.78, 1.29, 28.17]], "largest_force_eV_per_A": 0.035}, "notes_on_the_results": {"warnings": ["The joined cell has rearranged, moving an atom of Mg in SrMg₂As₂ by 1.9 Å, and another search could end elsewhere."]}, "run_times": ["structure search with the learned potential PET-MAD and D3 (96 atoms): 195 s on 16 vCPUs (AMD EPYC).", "r²SCAN+rVV10 potentials and edges of a bulk crystal in our DFT code (5 atoms): 5 s on 16 vCPUs (AMD EPYC).", "HSE06 band edges of a bulk crystal in our DFT code (5 atoms): 12 s on 16 vCPUs (AMD EPYC).", "r²SCAN+rVV10 relaxation of a slab in our DFT code, 5 runs (36 to 96 atoms): 24 to 216 s each on 16 vCPUs (AMD EPYC, Intel Xeon).", "r²SCAN+rVV10 single point of a slab in our DFT code, 5 runs (36 to 96 atoms): 45 to 242 s each on 16 vCPUs (AMD EPYC)."]}